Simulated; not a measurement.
{"formula": "BaZn2F7", "space_group": "P2_1/c", "property": "Bader charges", "method": {"name": "r²SCAN, with Bader's analysis of the density", "program": "our DFT code", "known_error": "In our tests on over 100 crystals, our DFT code's and VASP's mean charges of an element differed by 0.01 e in the median, and by about 0.3 e at most, in perchlorates, where our DFT code's match a calculation with all the electrons."}, "notes": ["A Bader charge is not an oxidation state: in a salt it's usually smaller, and in an alloy it also counts how the atoms share the space.", "Our own script averages the atoms' charges, and gives any maximum of the density on a bond between two like atoms of a non-metal or metalloid to those atoms.", "Electrons between the atoms, as in an electride, count as an atom's unless the density has a maximum there.", "The remaining notes are on the crystal's structure and ground state.", "Without a U, r²SCAN can turn an insulating oxide or halide with moments into a metal.", "r²SCAN can give a metal moments that are too large, or that the real one lacks, and can choose the wrong order."], "values": {"mean_charges_e": {"Ba": 1.77, "Zn": 1.64, "F": -0.72}, "mean_basin_volumes_Å3": {"Ba": 23.1, "Zn": 7.8, "F": 13.2}}, "structure": {"cell": {"a": 5.371, "b": 10.964, "c": 8.955, "beta": 95.44}, "sites": [["Ba", "4e", 0.2256, 0.1669, 0.0402], ["Zn", "4e", 0.176, 0.5681, 0.1188], ["Zn", "4e", 0.3079, 0.6192, 0.7398], ["F", "4e", 0.0101, 0.5168, 0.7253], ["F", "4e", 0.0942, 0.7268, 0.2073], ["F", "4e", 0.1497, 0.0891, 0.504], ["F", "4e", 0.2829, 0.5885, 0.5261], ["F", "4e", 0.3274, 0.6509, 0.9511], ["F", "4e", 0.3973, 0.2103, 0.7777], ["F", "4e", 0.4855, 0.5367, 0.2351]], "relaxed_in": "r²SCAN", "starting_structure": "a guess, made by putting other elements into another crystal's structure, and relaxing or resizing it with learned potentials"}, "ground_state": {"method": "r²SCAN", "program": "our DFT code", "energy_above_hull_meV_per_atom": 0, "magnetic_order": "ferromagnetic"}, "notes_on_the_results": {"notes": ["The remaining notes are on the crystal's structure and ground state.", "The ground state's Fermi level lies about 0.3 eV below a gap of about 6.0 eV, with 4 holes between them for every 40 atoms."]}, "run_times": {"this_property": ["Our DFT code, r²SCAN single point with Bader charges (40 atoms, 180 k-points, spin-polarised): 4.0 min on 16 vCPUs (AMD EPYC)."]}}